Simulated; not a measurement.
{"property": "how strain changes a point defect's energies", "host": "rutile GeO2", "formula": "GeO2", "defect": "Ti on a site of Ge", "symbol": "Ti_Ge", "method": "Plane-wave PAW DFT, in a supercell of 144 sites with one k-point away from Γ, Gaussian smearing of 0.01 eV and no symmetry, at 0 K and without vibrations, dispersion or spin–orbit coupling. Each charge starts from its own lowest site, structure and spin, which a search of many sites, rebonded shapes and random moves had found in r²SCAN and HSE06, without strain. HSE06 relaxed the atoms to 0.005 eV/Å without strain, and to 0.01 at each strain of the series. DD-r²SCAN and r²SCAN each moved the atoms again, without strain. Each method has its own lattice and elastic constants, and its cutoff's middle is 510 eV in HSE06, 570 eV in DD-r²SCAN and 570 eV in r²SCAN. DD-r²SCAN is a dielectric-dependent global hybrid on r²SCAN, whose 24.9% of exact exchange is the inverse of r²SCAN's optical permittivity. G₀W₀ gives only the slope of the host's gap, on r²SCAN's orbitals and lattice and among 4×4×4 k-points, and warned that its gap or screening isn't converged. Each relaxed cell was searched for lower electronic states, with an open shell's net spin held. A strained one starts from the unstrained structure and magnetic order, so another form may come lower under strain. Dipoles come from the stress less the perfect supercell's, averaged over the defect's own symmetry. Charged formation energies have Kumagai and Oba's correction, with r²SCAN's static permittivity and its slope in the strain. Their dipoles take the band edge's own slope, in place of the program's estimated offset.", "known_error": "Against measurements, and as a share of their mean size, HSE06 missed the volumes of 12 dopants in Si, Ge, GaAs and diamond by 20% on average, the pressure shifts of 16 levels in Si, Ge, GaAs and InP by 19%, and the traceless dipoles of 6 defects in Si and diamond by 26%, with every clear sign right. Most of those levels' shifts are largely the band's own. No other host was checked, and so no oxide or nitride.", "definitions": "Strain and stress are positive in tension. The conventional cell's a lies along x and its b in the plane of x and y, and tensors are listed as xx, yy, zz, yz, xz and xy. The elastic dipole is minus the formation energy's slope in the strain, with the atoms' chemical potentials fixed. The relaxation volume is that energy's slope in the pressure, where 1 Å³ is 6.24 meV/GPa. It's the crystal's change of volume at a fixed number of sites. An atom's listed neighbours are only its nearest, and may leave out bonds that are over about a tenth longer. A charged defect's values depend on where its electrons go, and have the Fermi level tied to the valence band's top unless they name the conduction band. Where a strain splits either edge, dipoles and slopes take its mean, while the series takes the highest valence state and the lowest conduction one. Under biaxial strain the crystal is a film on the named plane with a free face, and under uniaxial stress a bar along the named direction with free sides, both by linear elasticity. The values hold only for the printed form and its copies under the host's symmetry. Any form on an unlike site or along an unlike bond wasn't strained, though it can lie close in energy and have slopes of the other sign.", "notes": ["All the methods share a supercell and k-point that needn't have the host's symmetry. Where an unpaired electron has nearly equal orbitals to choose from, that can pick one or turn the dipole."], "host_crystal": {"space_group": "P4_2/mnm", "a_b_c_Å": {"HSE06": [4.408, 4.408, 2.861], "DD-r²SCAN": [4.369, 4.369, 2.844], "r²SCAN": [4.412, 4.412, 2.87]}, "volume_per_atom_Å3": {"HSE06": 9.27, "DD-r²SCAN": 9.05, "r²SCAN": 9.31}, "bulk_modulus_GPa": {"HSE06": 244, "DD-r²SCAN": 274, "r²SCAN": 241}, "elastic_constants_in_HSE06_GPa": {"C11": 330, "C12": 179, "C13": 183, "C33": 603, "C44": 158, "C66": 261}, "band_gap_eV": {"HSE06": 3.85, "DD-r²SCAN": 5.43, "r²SCAN": 2.5}, "gap_under_pressure_meV_per_GPa": {"HSE06": 52.8, "DD-r²SCAN": 52.1, "r²SCAN": 51.4, "G₀W₀": 64.3}, "dipole_to_add_per_unit_charge_for_the_conduction_band_in_HSE06_eV": [11.6, 11.6, 20.1, 0.0, 0.0, 0.0]}, "states": [{"charge": 0, "net_spin_μB": 0, "structure_in_HSE06": {"point_group_within_0.1_Å": "mmm", "in_words": "One Ti has 6 O at 1.92 to 1.95 Å, and lies on a site of Ge, which in the perfect crystal has 6 neighbours at a mean 1.88 Å.", "nearest_atoms_Å": ["Ti 0.00 0.00 0.00", "O -0.87 -0.87 -1.48", "O 0.87 0.87 -1.48", "O -0.87 -0.87 1.48", "O 0.87 0.87 1.48", "O -1.38 1.38 0.00", "O 1.38 -1.38 0.00"]}, "Bader_charges_and_volumes_in_HSE06": "Ti +2.48 e and 6.5 Å³; the perfect host's Ge +2.64 e and 5.9 Å³; the perfect host's O -1.32 e and 11.0 Å³", "elastic_dipole_eV": {"HSE06": [4.7, 4.7, 6.7, 0.0, 0.0, -0.7], "DD-r²SCAN": [5.7, 5.7, 7.7, 0.0, 0.0, -0.8], "r²SCAN": [5.0, 5.0, 6.8, 0.0, 0.0, -0.8]}, "relaxation_volume_Å3": {"HSE06": 3.3, "DD-r²SCAN": 3.5, "r²SCAN": 3.5}, "slopes_of_the_formation_energy": {"meV_per_%_of_biaxial_strain": {"(0 0 1)": {"HSE06": -54, "DD-r²SCAN": -67, "r²SCAN": -58}}, "meV_per_%_of_strain_under_uniaxial_stress": {"[1 0 0]": {"HSE06": -15, "DD-r²SCAN": -18, "r²SCAN": -15}}}}, {"charge": -1, "net_spin_μB": 1, "structure_in_HSE06": {"point_group_within_0.04_Å": "mmm", "in_words": "One Ti has 6 O at 1.98 to 1.99 Å, and lies on a site of Ge, which in the perfect crystal has 6 neighbours at a mean 1.88 Å. The largest moments, in μB, are 0.84 on Ti.", "nearest_atoms_Å": ["Ti 0.00 0.00 0.00", "O -0.88 -0.89 -1.54", "O 0.89 0.88 -1.54", "O -1.41 1.41 0.00", "O 1.41 -1.41 0.00", "O -0.88 -0.89 1.54", "O 0.89 0.89 1.54"]}, "Bader_charges_and_volumes_in_HSE06": "Ti +2.11 e and 7.5 Å³", "elastic_dipole_eV": {"HSE06": [8.3, 8.3, 14.5, 0.0, 0.0, -3.8], "DD-r²SCAN": [9.7, 9.7, 15.7, 0.0, 0.0, -3.9], "r²SCAN": [8.5, 8.5, 14.9, 0.0, 0.0, -3.4]}, "relaxation_volume_Å3": {"HSE06": 6.0, "DD-r²SCAN": 6.2, "r²SCAN": 6.3}, "relaxation_volume_with_the_Fermi_level_at_the_conduction_band_Å3": {"HSE06": -2.4, "DD-r²SCAN": -2.1, "r²SCAN": -1.9}, "slopes_of_the_formation_energy": {"meV_per_%_of_biaxial_strain": {"(0 0 1)": {"HSE06": -78, "DD-r²SCAN": -97, "r²SCAN": -80}}, "meV_per_%_of_strain_under_uniaxial_stress": {"[1 0 0]": {"HSE06": -22, "DD-r²SCAN": -25, "r²SCAN": -21}}}}], "levels": [{"transition": "(0/-1)", "notes": ["In r²SCAN it lies outside the gap."], "above_the_valence_band_eV": {"HSE06": 3.59, "DD-r²SCAN": 4.15, "r²SCAN": 2.95}, "growth_of_its_distance_from_the_valence_band_meV_per_GPa": {"HSE06": 17, "DD-r²SCAN": 17, "r²SCAN": 18}, "growth_of_its_distance_from_the_conduction_band_meV_per_GPa": {"HSE06": 36, "DD-r²SCAN": 35, "r²SCAN": 34}}], "agreement_of_the_methods": "Each of the defect's volumes and slopes has 3 methods. Of the 9 that aren't close to zero, they agree on every sign, and their range is a median 16% of the largest size. They agree on the order of the charges' volumes.", "series_in_HSE06": {"hydrostatic_pressure": {"volume_change_%": [-1.5, 0.0, 1.5], "pressure_GPa": [3.84, 0.0, -3.49], "band_gap_eV": [4.052, 3.854, 3.665], "charge_0": {"change_in_formation_energy_meV": [78, 0, -73], "mean_distance_from_Ti_to_its_6_nearest_O_Å": [1.922, 1.93, 1.939]}, "charge_-1": {"change_in_formation_energy_meV": [143, 0, -136], "mean_distance_from_Ti_to_its_6_nearest_O_Å": [1.975, 1.985, 1.994]}, "(0/-1)_above_the_valence_band_eV": [3.659, 3.595, 3.531]}, "biaxial_strain_on_(0 0 1)": {"strain_%": [-2.0, -1.0, 0.0, 1.0, 2.0], "stress_GPa": [-8.97, -4.23, 0.0, 3.73, 6.98], "volume_change_per_unit_strain": 1.39, "band_gap_eV": [4.126, 3.977, 3.854, 3.756, 3.685], "rise_of_the_valence_top_beyond_its_mean_slope_meV": [-15, -4, 0, -4, -15], "charge_0": {"change_in_formation_energy_meV": [126, 59, 0, -49, -88], "mean_distance_from_Ti_to_its_6_nearest_O_Å": [1.918, 1.924, 1.93, 1.936, 1.943]}, "charge_-1": {"change_in_formation_energy_meV": [197, 90, 0, -70, -122], "mean_distance_from_Ti_to_its_6_nearest_O_Å": [1.97, 1.977, 1.985, 1.992, 1.999]}, "(0/-1)_above_the_valence_band_eV": [3.666, 3.626, 3.595, 3.573, 3.561]}, "uniaxial_stress_along_[1 0 0]": {"strain_%": [-1.0, 0.0, 1.0], "stress_GPa": [-2.19, 0.0, 2.19], "volume_change_per_unit_strain": 0.38, "band_gap_eV": [3.891, 3.854, 3.829], "rise_of_the_valence_top_beyond_its_mean_slope_meV": [-7, 0, -6], "charge_0": {"change_in_formation_energy_meV": [15, 0, -15], "mean_distance_from_Ti_to_its_6_nearest_O_Å": [1.929, 1.93, 1.932]}, "charge_-1": {"change_in_formation_energy_meV": [29, 0, -16], "mean_distance_from_Ti_to_its_6_nearest_O_Å": [1.983, 1.985, 1.987]}, "(0/-1)_above_the_valence_band_eV": [3.608, 3.595, 3.594]}}, "run_times": ["HSE06 relaxation and search for lower states of the perfect supercell, in the DFT code (144 atoms): 21 s on one H200.", "HSE06 relaxation and search for lower states, in the DFT code, 2 runs (144 atoms): 23 to 29 s each on one H200.", "HSE06 relaxations and searches for lower states under strain of the perfect supercell, in the DFT code, 2 runs (144 atoms): 35 to 42 s each on one H200.", "HSE06 relaxations and searches for lower states under strain of the perfect supercell, in the DFT code (144 atoms): 75 s on one H100.", "HSE06 relaxations and searches for lower states under strain, in the DFT code, 2 runs (144 atoms): 131 to 153 s each on one H200.", "DD-r²SCAN relaxation and search for lower states of the perfect supercell, in the DFT code (144 atoms): 28 s on one H200.", "DD-r²SCAN relaxation and search for lower states, in the DFT code, 2 runs (144 atoms): 34 to 39 s each on one H200.", "r²SCAN relaxation and search for lower states of the perfect supercell, in the DFT code (144 atoms): 155 s on 8 vCPUs (Intel Xeon).", "r²SCAN relaxation and search for lower states, in the DFT code, 2 runs (144 atoms): 151 to 317 s each on 8 vCPUs (Intel Xeon)."]}